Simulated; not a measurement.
{"formula": "Ba4Ga5", "space_group": "P6_3/mmc", "property": "orbital make-up of the electronic states", "method": {"name": "r²SCAN, with Löwdin's projections of the states", "program": "our DFT code", "known_error": "In our tests on 61 crystals, our DFT code and VASP agreed within 0.05 eV on a centre and 1 point on a share nine times in ten, but another choice of orbitals often changes a share by 10 to 60% of itself, and typically moves a centre by 0.1 eV, or by 0.3 for an early metal's d and 0.7 for a metal's p."}, "notes": ["Our DFT code projects the states on free atoms' orbitals, made orthogonal by Löwdin's method, and our own script averages over energy, so counts and shares are approximate.", "A shell's centre is the mean energy of the middle 80% of its filled states, over all its element's atoms, and its marks are the means around their 10% and 90% points. Its count includes its share of the bonds, so a formally empty shell has one too.", "Energies are from the Fermi level, and states are counted down to −17 eV. A shell may have gaps between its marks, so its centre is a mean and needn't be a level. Weight in a distant band can pull a mark far out, and the centre too.", "Densities of states are of both spins, and are converged to about 5%, except beside narrow peaks and in dips. Those at the Fermi level are averaged over about 0.1 eV, so beside a steep edge they take in its tail.", "The rest of the states lies in shells that aren't named, such as most elements' outer s, or in no orbital, as between the atoms. Most metals' empty p shells aren't projected on, so their neighbours' counts and shares take in part of that weight.", "The empty d shell of Ba is projected on for the shares, and not for the counts.", "The d shell of Ba is wide enough to take in part of the neighbours' states, so its weight at the Fermi level can be too high.", "These states are calculated without spin–orbit coupling, which would split Ba 5p."], "caution": "The crystal's structure or ground state is in some doubt; see the notes after the results.", "values": {"filled_shells": {"Ba 5p": {"electrons_per_atom": 5.9, "centre_eV": -14.37, "lower_mark_eV": -14.9, "upper_mark_eV": -13.8}, "Ga 4s": {"electrons_per_atom": 1.3, "centre_eV": -5.98, "lower_mark_eV": -8.9, "upper_mark_eV": -2.9}, "Ga 4p": {"electrons_per_atom": 2.6, "centre_eV": -2.49, "lower_mark_eV": -8.3, "upper_mark_eV": -0.7}}, "states_at_the_fermi_level_per_eV_per_atom": 0.49, "mean_states_per_eV_per_atom_in_ranges_from_the_fermi_level": {"−1.5 to 0 eV": 0.57, "−0.3 to 0 eV": 0.44, "0 to 0.3 eV": 0.37, "0 to 1.5 eV": 0.66}, "shares_at_the_fermi_level_percent": {"Ba 5d": 53, "Ga 4p": 31, "Ga 4s": 3, "the rest": 13}, "states_at_the_fermi_level_per_eV_per_atom_of_its_element": {"Ba 5d": 0.58, "Ga 4s": 0.026, "Ga 4p": 0.27}}, "structure": {"cell": {"a": 6.012, "c": 17.541}, "sites": [["Ba", "4e", 0, 0, 0.1457], ["Ba", "4f", "1/3", "2/3", 0.0707], ["Ga", "4f", "1/3", "2/3", 0.6409], ["Ga", "6h", 0.4868, 0.9736, 0.25]], "relaxed_in": "r²SCAN", "starting_structure": "a guess, made by putting other elements into another crystal's structure, and relaxing or resizing it with learned potentials"}, "ground_state": {"method": "r²SCAN", "program": "our DFT code", "energy_above_hull_meV_per_atom": 41, "magnetic_order": "none", "kind_of_order_is_decided_in_this_method": false}, "notes_on_the_results": {"notes": ["Within 1.5 eV of the Fermi level the density of states, per eV and atom and averaged over about 0.1 eV, is highest (1.10) at +0.65 eV. Within 1.5 eV of the Fermi level it is lowest (0.29) at +0.25 eV.", "The remaining notes are on the crystal's structure and ground state.", "The magnetic order is undecided, since the lowest states are too close to rank with confidence."]}, "run_times": {"this_property": ["Our DFT code, r²SCAN single point with density of states, 2 runs (18 atoms, 147 k-points, 676-point k-mesh for the density of states): 39 to 50 s each on 16 vCPUs (AMD EPYC).", "Of these, the runs added for the analysis of the shells (methods run: r²SCAN) used 10 vCPU-minutes.", "Of these, the runs added for the analysis of the Fermi level (methods run: r²SCAN) used 13 vCPU-minutes.", "A calculation may also rest on runs that weren't added for it."]}}